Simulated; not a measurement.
{"formula": "Ag4HgSi2S7", "space_group": "Cc", "property": "spontaneous polarisation and its reversal", "method": {"name": "r²SCAN, with a search for a non-polar structure from which the Berry phase could be followed, at 0 K", "program": "The DFT code, with our own scripts for that search", "known_error": "The error of these figures isn't known, since our tests against measurement counted no such run."}, "notes": ["Of six far references that were found, DFT was given only the two that a learned potential, PET-OMat, chose after relaxing each itself. No value here is the potential's.", "References were sought only in the crystal's primitive cell. An antipolar order that needs a larger cell wasn't tried, and could lie far lower, even below the crystal.", "The search can miss a real ferroelectric, as in our tests it did NaNO₂, which reverses by turning its groups.", "The values leave out spin–orbit coupling.", "The remaining notes are on the crystal's structure and ground state.", "r²SCAN puts Cu's and Ag's filled d levels too high, so such a compound's gap is typically 0.6 to 1.1 eV too narrow, and can close."], "caution": "Some of these results are doubtful; see the notes after them.", "structure": {"cell": {"a": 17.298, "b": 6.697, "c": 10.551, "beta": 92.41}, "sites": [["Ag", "4a", 0, 0.0954, 0], ["Ag", "4a", 0.0646, 0.2739, 0.3649], ["Ag", "4a", 0.2174, 0.3046, 0.0668], ["Ag", "4a", 0.2758, 0.1708, 0.4532], ["Hg", "4a", 0.4316, 0.1592, 0.1908], ["Si", "4a", 0.1395, 0.1824, 0.7101], ["Si", "4a", 0.3482, 0.3282, 0.7813], ["S", "4a", 0.0545, 0.3259, 0.8217], ["S", "4a", 0.1091, 0.1144, 0.1686], ["S", "4a", 0.1616, 0.3414, 0.5456], ["S", "4a", 0.2436, 0.1739, 0.8443], ["S", "4a", 0.316, 0.3674, 0.2509], ["S", "4a", 0.3888, 0.1913, 0.6142], ["S", "4a", 0.4277, 0.2799, 0.9348]], "relaxed_in": "r²SCAN", "starting_structure": "a guess, made by putting other elements into another crystal's structure, and relaxing or resizing it with learned potentials"}, "values": {"spontaneous_polarisation_μC_per_cm2": null, "switching_barrier_upper_bound_meV_per_atom": null, "polar_well_depth_upper_bound_meV_per_atom": null, "ideal_switching_field_upper_bound_MV_per_cm": null}, "ground_state": {"method": "r²SCAN", "program": "dft", "energy_above_hull_meV_per_atom": 3, "magnetic_order": "none"}, "notes_on_the_results": {"notes": ["Those differ slightly, which adds to the error of any difference between the runs, and can by itself fail a check.", "This run failed a check, so its figures are only in these notes, as calculated, and aren't given as values. The non-polar structure that was found is so distant that, without a firm path to it, it says little of the polar well.", "No polarisation or barrier is given. The reference is a non-polar structure halfway to the reversed crystal, but it has no gap, or one under 0.15 eV, in r²SCAN (whose gaps are usually too narrow). Each atom is taken straight to a nearby place of its kind in the reversed copy, so routes on which a group turns far, and most on which layers slide, aren't tried.", "Relaxed with its symmetry held, the reference has space group C2/c, and came out 349 meV per atom above the crystal.", "With its own axes and origin, it has a = 16.566 Å, b = 6.739 Å, c = 9.57 Å and beta = 95.54°, with Ag at 8f (0.1485, 0.3699, 0.6459), Ag at 8f (0.1688, 0.0158, 0.2886), Hg at 4e (0, 0.4701, 0.25), Si at 4a (0, 0, 0), Si at 4c (0.25, 0.25, 0), S at 4e (0, 0.8445, 0.25), S at 8f (0.0802, 0.2236, 0.4297), S at 8f (0.1153, 0.2423, 0.0566) and S at 8f (0.2202, 0.4975, 0.3607).", "Another reference, in space group C2/c, lies 369 meV per atom above the crystal. It gives no firm polarisation, since it has no gap, or one under 0.15 eV, in r²SCAN (whose gaps are usually too narrow). Followed across the little gap that is left, its path gives a polarisation of 38.7 μC/cm² along [0.34 0 −1] and a barrier of at most 584 meV per atom, which are too unsure to be given as values.", "The reference lies so high that it says little of how firmly the crystal is polar, and no depth is given for the polar well.", "The search found only far references, which take a large shear, or a shift of over 1.2 Å for some atom or 0.56 Å as a root mean square. A real crystal may well not switch by so long a route."]}, "run_times": {"this_property": ["The learned potential PET-OMat, screening of polarisation-switching paths (28 atoms, 6 paths): 76 s on 4 vCPUs (AMD EPYC).", "r²SCAN relaxation, 4 runs (28 atoms): from 57 s (80 k-points, 5 steps) to 1.9 min (60 k-points, 6 steps) on 16 vCPUs (Intel Xeon), summing to 6.2 min.", "r²SCAN single point, 2 runs (28 atoms): 19 s (144 k-points) and 57 s (192 k-points) on 16 vCPUs.", "r²SCAN single point with band energies, 4 runs (28 atoms, 72 k-points): from 29 s (bands at 16 k-points) to 2.5 min (bands at 113 k-points) on 16 vCPUs (Intel Xeon), summing to 5.4 min.", "r²SCAN single point with Berry-phase polarisation, 4 runs (28 atoms, 48 k-points): 3.1 to 4.8 min each on 16 vCPUs (Intel Xeon), summing to 15 min.", "r²SCAN single point with Berry-phase polarisation, 17 runs (28 atoms, 48 k-points): 15 to 46 s each on 16 vCPUs, summing to 7.7 min.", "Together these used 9.7 vCPU-hours."]}}